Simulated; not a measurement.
{"material": "amorphous Al₄₇Si₃₈Sr₁₅ oxynitride with 37% N", "family": "silicate, aluminate and oxynitride glasses", "design": {"Al": 47, "Mg": 0, "Sr": 15, "La": 0, "Y": 0, "Sc": 0, "Ta": 0, "Ti": 0, "nitrogen": 37}, "nominal_atomic_percent": {"Al": 19.89, "Si": 16.08, "Sr": 6.35, "O": 36.34, "N": 21.34}, "method": "One small cell of this glass, which a learned potential quenched from the melt. r²SCAN in the DFT code relaxed the atoms without spin, in a cell whose volume the potential had set, and HSE06 was run on the result. A gap lies between a cell's highest filled and lowest empty levels at Γ, so tail and defect states count. The formation energy is from the elements' crystals and O₂ and N₂ molecules, with no correction. The quench is many orders of magnitude faster than any real melt's, and the glass has no hydrogen or pores, so a deposited film may be denser or lighter. This composition may crystallise, unmix or lose nitrogen when it is really melted.", "check_against_measurements": "None of these values has been checked against measurements.", "atoms_in_the_cell": {"Al": 15, "N": 17, "O": 28, "Si": 13, "Sr": 5}, "shows_crystalline_order": false, "formation_energy_ev_per_atom": -2.331, "r2scan_gap_ev": 3.349, "hse06_gap_ev": 4.209, "relaxation": {"converged": true, "steps": 7, "energy_change_ev": -0.089, "largest_force_left_ev_per_angstrom": 0.052}, "structure_from_the_learned_potential": {"cubic_cell_side_angstrom": 9.996, "positions_angstrom": {"Al": [[7.262, 2.853, 7.723], [9.77, 4.563, 7.285], [4.606, 5.904, 0.155], [3.064, 0.514, 1.871], [0.416, 4.457, 4.218], [2.439, 0.91, 5.918], [2.314, 7.967, 0.927], [6.575, 7.431, 8.611], [4.775, 9.052, 9.925], [5.44, 4.762, 7.369], [8.156, 2.054, 3.521], [3.892, 8.499, 6.926], [4.723, 6.546, 4.934], [1.105, 2.515, 2.136], [9.915, 2.279, 9.416]], "N": [[8.925, 3.354, 8.32], [6.377, 9.685, 0.58], [2.21, 4.46, 3.8], [1.242, 8.93, 9.717], [3.86, 5.168, 6.008], [6.415, 3.566, 6.215], [6.466, 5.869, 4.623], [3.551, 6.977, 3.59], [4.677, 9.889, 2.816], [0.004, 2.605, 3.606], [5.603, 2.265, 1.528], [4.798, 3.677, 3.913], [8.999, 0.688, 0.043], [4.008, 5.314, 8.551], [4.768, 8.376, 5.328], [3.518, 0.337, 0.044], [0.499, 6.389, 3.824]], "O": [[2.49, 8.884, 2.411], [3.035, 2.516, 5.707], [4.329, 4.593, 1.317], [0.704, 0.934, 5.963], [8.336, 1.61, 5.262], [6.113, 3.758, 8.747], [7.825, 8.64, 8.542], [2.981, 2.378, 2.139], [2.607, 7.322, 7.101], [9.653, 8.481, 1.885], [1.493, 1.645, 8.813], [7.961, 8.009, 5.39], [7.423, 3.622, 3.48], [5.111, 8.476, 8.252], [3.937, 7.531, 0.485], [1.094, 0.791, 1.693], [8.921, 5.854, 6.384], [7.008, 1.11, 8.155], [1.545, 6.479, 1.609], [0.159, 3.645, 5.806], [1.387, 5.133, 7.615], [6.294, 6.483, 0.069], [2.88, 9.972, 7.43], [0.258, 3.278, 0.846], [7.328, 0.625, 2.968], [8.673, 6.112, 1.768], [2.608, 9.627, 4.759], [6.519, 6.35, 7.214]], "Si": [[2.176, 6.089, 3.276], [7.519, 6.509, 5.834], [4.501, 3.258, 2.286], [3.422, 3.884, 4.905], [5.971, 0.695, 1.988], [7.567, 0.078, 9.343], [9.874, 2.107, 5.276], [6.339, 4.117, 4.615], [9.968, 6.865, 2.243], [3.72, 8.774, 3.824], [0.149, 9.71, 0.829], [2.869, 5.713, 7.389], [2.196, 0.188, 9.001]], "Sr": [[3.984, 2.786, 9.399], [6.692, 9.971, 5.894], [7.631, 4.21, 0.721], [0.438, 8.096, 5.881], [6.981, 7.743, 2.516]]}}, "structure_relaxed_by_dft": {"cubic_cell_side_angstrom": 9.996, "positions_angstrom": {"Al": [[7.259, 2.867, 7.735], [9.766, 4.548, 7.29], [4.609, 5.899, 0.14], [3.075, 0.52, 1.854], [0.394, 4.427, 4.209], [2.419, 0.895, 5.903], [2.319, 7.968, 0.921], [6.576, 7.436, 8.6], [4.784, 9.063, 9.924], [5.44, 4.757, 7.372], [8.151, 2.039, 3.536], [3.896, 8.496, 6.922], [4.717, 6.545, 4.935], [1.131, 2.521, 2.134], [9.931, 2.3, 9.429]], "N": [[8.916, 3.373, 8.356], [6.392, 9.667, 0.601], [2.194, 4.452, 3.815], [1.245, 8.938, 9.717], [3.87, 5.161, 5.998], [6.439, 3.584, 6.22], [6.467, 5.87, 4.607], [3.529, 6.981, 3.593], [4.671, 9.894, 2.81], [0.002, 2.581, 3.596], [5.627, 2.281, 1.509], [4.809, 3.671, 3.909], [9.005, 0.709, 0.062], [4.005, 5.317, 8.539], [4.773, 8.384, 5.322], [3.532, 0.349, 0.034], [0.469, 6.347, 3.817]], "O": [[2.494, 8.895, 2.39], [3.024, 2.498, 5.676], [4.345, 4.603, 1.32], [0.686, 0.931, 6.012], [8.336, 1.597, 5.271], [6.11, 3.767, 8.753], [7.817, 8.654, 8.541], [3.002, 2.388, 2.134], [2.614, 7.32, 7.084], [9.673, 8.492, 1.893], [1.487, 1.641, 8.814], [7.964, 7.998, 5.401], [7.446, 3.617, 3.49], [5.117, 8.488, 8.248], [3.942, 7.53, 0.481], [1.132, 0.805, 1.665], [8.907, 5.842, 6.394], [7.008, 1.125, 8.196], [1.521, 6.495, 1.621], [0.144, 3.626, 5.804], [1.381, 5.138, 7.574], [6.294, 6.493, 0.06], [2.889, 9.971, 7.42], [0.291, 3.301, 0.851], [7.321, 0.628, 2.965], [8.644, 6.139, 1.769], [2.574, 9.608, 4.753], [6.513, 6.36, 7.202]], "Si": [[2.16, 6.08, 3.285], [7.513, 6.502, 5.832], [4.52, 3.265, 2.279], [3.431, 3.878, 4.899], [5.967, 0.7, 1.989], [7.572, 0.083, 9.366], [9.872, 2.087, 5.278], [6.351, 4.114, 4.614], [9.946, 6.874, 2.249], [3.698, 8.773, 3.817], [0.164, 9.722, 0.832], [2.871, 5.714, 7.372], [2.209, 0.199, 8.999]], "Sr": [[3.992, 2.795, 9.395], [6.7, 9.951, 5.955], [7.637, 4.213, 0.701], [0.415, 8.023, 5.927], [6.936, 7.746, 2.494]]}}, "run_times": ["a learned potential's quench at 7 K/ps in LAMMPS, 4 melts to a run, 4 runs (399 to 402 atoms): 7,477 to 7,566 s each on 4 vCPUs (AMD EPYC).", "a learned potential's quench of 6 small cells in LAMMPS (78 atoms): 417 s on 4 vCPUs (AMD EPYC).", "r²SCAN relaxation, 6 runs (78 to 80 atoms): 15 to 51 s each on 16 vCPUs (AMD EPYC, Intel Xeon).", "r²SCAN single point, 6 runs (78 to 80 atoms): 6 to 12 s each on 16 vCPUs (AMD EPYC, Intel Xeon).", "HSE06 single point, 6 runs (78 to 80 atoms): 12 to 21 s each on 16 vCPUs (AMD EPYC, Intel Xeon)."]}